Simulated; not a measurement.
{"formula": "Y6FeBr10", "space_group": "P-1", "property": "effective masses", "method": {"name": "r²SCAN+rVV10 without spin–orbit coupling or phonons, as the bare bands' conductivity masses, averaged over each edge's carriers at 300 K", "program": "The DFT code and BoltzTraP2 26.3.1", "known_error": "We have no test on magnets or on bands as narrow as its holes', whose masses depend strongly on the functional, and whose real carriers often hop as small polarons."}, "notes": ["A carrier's mass is the harmonic mean over directions.", "The distance to the next band is the least at one k-point, among the states within 0.1 eV of the edge.", "A density-of-states mass is that of one band with both spins which would hold as many carriers.", "The moments are held in their order, which a real crystal may have lost at 300 K. Another order, even of nearly the same energy, can halve or double a heavy mass.", "Coordinates of k are in the reciprocal axes of the conventional cell.", "The remaining notes are on the crystal's structure and ground state.", "Without a U, the gap in r²SCAN+rVV10 of a compound with moments on an open d shell can be several times too narrow.", "r²SCAN+rVV10 can choose the wrong magnetic order, or give one to a crystal that really has none."], "caution": "Some of these results are doubtful; see the notes after them.", "structure": {"cell": {"a": 7.226, "b": 8.925, "c": 8.934, "alpha": 108.23, "beta": 97.24, "gamma": 105.99}, "sites": [["Y", "2i", 0.0275, 0.7073, 0.9104], ["Y", "2i", 0.1185, 0.0424, 0.7564], ["Y", "2i", 0.3726, 0.1414, 0.1841], ["Fe", "1a", 0, 0, 0], ["Br", "2i", 0.0895, 0.3719, 0.819], ["Br", "2i", 0.1988, 0.7307, 0.6392], ["Br", "2i", 0.2651, 0.0883, 0.4657], ["Br", "2i", 0.3637, 0.4666, 0.2786], ["Br", "2i", 0.4516, 0.8158, 0.0897]], "relaxed_in": "r²SCAN+rVV10", "starting_structure": "a guess, made by putting other elements into another crystal's structure, and relaxing or resizing it with learned potentials"}, "values": {"electron_mass_mₑ": 2.0, "electron_masses_by_direction_mₑ": {"at 16° from b": 0.96, "at 22° from the normal to the bc plane": 2.3, "at 2° from the normal to the ab plane": 40}, "electron_density_of_states_mass_mₑ": 2.1, "effective_density_of_conduction_states_at_300_K_per_cm3": 7.5e+19, "conduction_bottom_at": "zone-boundary point k = (0, 0.5, 0)", "distance_to_the_next_conduction_band_of_its_spin_eV": 0.17, "distance_to_the_conduction_bottom_of_the_other_spin_eV": 0.79, "hole_mass_mₑ": 5.9, "hole_masses_by_direction_mₑ": {"at 20° from b": 3.8, "at 24° from [1−1−1]": 5.6, "at 19° from the normal to the bc plane": 16}, "hole_density_of_states_mass_mₑ": 3.7, "effective_density_of_valence_states_at_300_K_per_cm3": 1.8e+20, "valence_top_at": "zone-boundary point k = (0.5, −0.5, 0)", "distance_to_the_next_valence_band_of_its_spin_eV": 1.11, "distance_to_the_valence_top_of_the_other_spin_eV": 0.25}, "ground_state": {"method": "r²SCAN+rVV10", "program": "dft", "energy_above_hull_meV_per_atom": 0, "magnetic_order": "ferrimagnetic", "kind_of_order_is_decided_in_this_method": false}, "notes_on_the_results": {"notes": ["The gap of these bands, 0.27 eV, is well under HSE06's, 0.67, but HSE06 can overstate the gaps of such compounds, so either may be the nearer.", "The real crystal may be a metal, without these band edges."]}, "run_times": {"this_property": ["r²SCAN+rVV10 single point with band energies, 6 runs (17 atoms, 96 k-points, spin-polarised): from 64 s (bands at 62 k-points) to 2.8 min (bands at 320 k-points) on 16 vCPUs (Intel Xeon), summing to 10 min.", "BoltzTraP2, band interpolation and Boltzmann transport (17 atoms, 5 bands, 571 irreducible k-points): 5 s on 4 vCPUs (AMD EPYC).", "Together these used 2.7 vCPU-hours."]}}